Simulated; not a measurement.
{"formula": "Fr2NaGaCl6", "space_group": "Fm-3m", "property": "effective masses", "method": {"name": "r²SCAN+rVV10 without spin–orbit coupling or phonons, as the bare bands' conductivity masses, averaged over each edge's carriers at 300 K", "program": "The DFT code and BoltzTraP2 26.3.1", "known_error": "In our tests against HSE06 with spin–orbit coupling, r²SCAN's mean masses were 8% off for the electrons of 12 semiconductors and 13% off for the holes of nine, which were mostly too light."}, "notes": ["The distance to the next band is the least at one k-point, among the states within 0.1 eV of the edge.", "Spin–orbit coupling on its heavy atoms can change the masses markedly.", "Spin–orbit coupling splits a degenerate valence top, and in our tests on nine cubic crystals made the holes' density-of-states mass 1.8 times lighter.", "The remaining notes are on the crystal's structure and ground state.", "Nearly all the compounds of Fr from which the hull is built are copies of like elements' compounds, so a missing competing phase is likelier than usual.", "The gap of a halide in r²SCAN+rVV10 is typically 25 to 35% too narrow, by our tests."], "structure": {"cell": {"a": 10.334}, "sites": [["Fr", "8c", 0.25, 0.25, 0.25], ["Na", "4a", 0, 0, 0], ["Ga", "4b", 0.5, 0.5, 0.5], ["Cl", "24e", 0.2692, 0, 0]], "relaxed_in": "r²SCAN+rVV10", "starting_structure": "a guess, made by putting other elements into another crystal's structure, with its cell estimated from like compounds, by learned potentials and a fit to DFT's volumes"}, "values": {"electron_mass_mₑ": 0.49, "electron_density_of_states_mass_mₑ": 0.48, "effective_density_of_conduction_states_at_300_K_per_cm3": 8.2e+18, "conduction_bottom_at": "Γ", "distance_to_the_next_conduction_band_eV": 3.21, "hole_mass_mₑ": 2.7, "hole_density_of_states_mass_mₑ": 9.7, "effective_density_of_valence_states_at_300_K_per_cm3": 7.6e+20, "valence_top_at": "Γ", "distance_to_the_next_valence_band_eV": 0.0}, "ground_state": {"method": "r²SCAN+rVV10", "program": "dft", "energy_above_hull_meV_per_atom": 10, "magnetic_order": "none"}, "notes_on_the_results": {"notes": ["Three bands meet at the valence top, to within 5 meV."]}, "run_times": {"this_property": ["r²SCAN+rVV10 single point with band energies, 3 runs (10 atoms, 4×4×4 k-mesh): from 19 s (bands at 3 k-points) to 24 s (bands at 1 k-point) on 4 vCPUs (Intel Xeon), summing to 66 s.", "r²SCAN+rVV10 single point with band energies, 4 runs (10 atoms, 4×4×4 k-mesh): from 8 s (bands at 158 k-points) to 26 s (bands at 320 k-points) on 16 vCPUs, summing to 60 s.", "BoltzTraP2, band interpolation and Boltzmann transport (10 atoms, 7 bands, 233 irreducible k-points): 9 s on 4 vCPUs (AMD EPYC).", "Together these used 21 vCPU-minutes."]}}